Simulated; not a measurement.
{"formula": "Na3GdCl6", "space_group": "R3", "property": "orbital make-up of the electronic states", "method": {"name": "r²SCAN+rVV10, with Löwdin's projections of the states", "program": "our DFT code", "known_error": "In our tests on 61 crystals, our DFT code and VASP agreed within 0.05 eV on a centre and 1 point on a share nine times in ten, but another choice of orbitals often changes a share by 10 to 60% of itself, and typically moves a centre by 0.1 eV, or by 0.3 for an early metal's d and 0.7 for a metal's p."}, "notes": ["Our DFT code projects the states on free atoms' orbitals, made orthogonal by Löwdin's method, and our own script averages over energy, so counts and shares are approximate.", "A shell's centre is the mean energy of the middle 80% of its filled states, over all its element's atoms, and its marks are the means around their 10% and 90% points. Its count includes its share of the bonds, so a formally empty shell has one too.", "r²SCAN puts Gd's filled 4f states about 3 eV too high, and its empty ones too low.", "Energies are from the valence-band top, and states are counted down to −12 eV, or −17 for Gd 5d and Cl 3p. A shell may have gaps between its marks, so its centre is a mean and needn't be a level. Weight in a distant band can pull a mark far out, and the centre too.", "The shares of the highest filled and the lowest empty state are means over any states that are degenerate with them. Those within 0.3 eV can differ, since a flatter band nearby can outweigh that state.", "The rest of the states lies in shells that aren't named, such as most elements' outer s, or in no orbital, as between the atoms. Most metals' empty p shells aren't projected on, so their neighbours' counts and shares take in part of that weight.", "The d shell of Gd is wide enough to take in part of the neighbours' states, so its weight in the filled states can be too high.", "These states are calculated without spin–orbit coupling, which would split Gd 4f.", "The remaining notes are on the crystal's structure and ground state.", "The gap of a halide in r²SCAN+rVV10 is typically 25 to 35% too narrow, by our tests.", "r²SCAN+rVV10 can choose the wrong magnetic order, or give one to a crystal that really has none."], "caution": "The crystal's structure or ground state is in some doubt; see the notes after the results.", "structure": {"cell": {"a": 6.912, "c": 18.623}, "sites": [["Na", "3a", 0, 0, 0], ["Na", "3a", 0, 0, 0.199], ["Na", "3a", 0, 0, 0.4947], ["Gd", "3a", 0, 0, 0.6926], ["Cl", "9b", 0.0314, 0.3454, 0.7657], ["Cl", "9b", 0.0336, 0.6683, 0.2676]], "relaxed_in": "r²SCAN+rVV10", "starting_structure": "a guess, made by putting other elements into another crystal's structure, and relaxing or resizing it with learned potentials"}, "values": {"filled_shells": {"Gd 5d": {"electrons_per_atom": 1.6, "centre_eV": null, "lower_mark_eV": null, "upper_mark_eV": -0.9}, "Gd 4f": {"electrons_per_atom": 7.1, "centre_eV": -2.81, "lower_mark_eV": -2.9, "upper_mark_eV": -2.6}, "Cl 3p": {"electrons_per_atom": 5.6, "centre_eV": -0.96, "lower_mark_eV": -2.0, "upper_mark_eV": -0.2}}, "shares_within_0.3_eV_of_the_valence_band_top_percent": {"Cl 3p": 98, "Gd 4f": 1, "the rest": 1}, "shares_within_0.3_eV_of_the_conduction_band_bottom_percent": {"Gd 4f": 98, "Cl 3p": 1, "the rest": 1}, "shares_of_the_highest_filled_state_percent": {"Cl 3p": 97, "Gd 4f": 2, "the rest": 1}, "shares_of_the_lowest_empty_state_percent": {"Gd 4f": 99, "the rest": 1}, "other_spins_edge_below_the_valence_band_top_eV": 0.13, "other_spins_edge_above_the_conduction_band_bottom_eV": 1.22, "top_and_bottom_have_opposite_spins": true}, "ground_state": {"method": "r²SCAN+rVV10", "program": "our DFT code", "energy_above_hull_meV_per_atom": 15, "magnetic_order": "ferromagnetic", "kind_of_order_is_decided_in_this_method": false}, "notes_on_the_results": {"notes": ["Part of Gd 5d lies far down, among the s bands, which pull its lower mark down to −13.1 eV, and can pull its centre too, which comes out at −3.17 eV, so neither is given as a value.", "The remaining notes are on the crystal's structure and ground state.", "The magnetic order is undecided, since the lowest states are too close to rank with confidence."]}, "run_times": {"this_property": ["Our DFT code, r²SCAN+rVV10 single point with density of states (10 atoms, 5×5×5 k-mesh, 10×10×10 k-mesh for the density of states, spin-polarised): 58 s on 16 vCPUs (AMD EPYC)."]}}